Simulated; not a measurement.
{"series": "Thermal ALD from [RhCl(PF3)2]2 and AlH3(N(CH3)3)", "what_changes": "the film or its face", "about": "These values are gathered from the members' own records, and the series may have further members that aren't given here. A pair of members is compared in the methods that have both. The methods disagree on it if two put it in opposite orders, each by more than any stated margin, and it's otherwise too close to tell if one is within that margin. Signs are counted likewise. A percentage is null where the mean size is within the margin. Agreement between methods doesn't show that they're right.", "quantities": [{"quantity": "the lowest temperature at which the film grows, limited or not, in K", "methods_and_checks": ["Our own mean-field simulations of thermal ALD on one face of the film, every 25 °C from 50 to 650 °C, with rate constants from plane-wave DFT: rev-vdW-DF2's structures and vibrations, and each functional's single points. Doses are 10 Pa of the precursor for 2 s and 100 Pa of each co-reactant for 10 s. optB88-vdW is close kin to rev-vdW-DF2, and RPBE has no dispersion, which can give a molecule a false barrier to landing. The model has only the film's own surface and buries free carbon only where a quantity says so, so it can miss the decomposition that ends a real window. It assumes that by-products never return, so that an uphill cycle can run, that a dose of Si or B limits itself, and that just one layer of a compound film can react in a cycle, and mixes freely. It also assumes that H and a co-reactant's own species don't crowd the precursor's, though in DFT's layers they do. Many windows rest on that, so a note gives rev-vdW-DF2's value with shared crowding where it differs. Each cycle has its own list of steps, whose choice can change a carbon-bearing precursor's growth hundreds of times, and decide whether there is any. A full layer can jam, since a step's products need their whole size in it, which can give a false lack of growth. Growth can be very sensitive to those sizes: making one residue 7% smaller cut one cycle's a hundredfold, and giving fragments that differ only in H their own sizes, in place of one, moved some onsets by over 200 K, in several functionals alike. Growth counts as the film's where it's near its composition, the precursor doesn't go on depositing with its residues, and no one foreign solid stays favoured, with over one atom a nm² of its foreign elements on the face, through all the doses (in unlimited growth, the precursor's) of the last cycle, or of most of the last ones where they swing. One usually is after some dose, so a real film may be impure. Growth doesn't count as self-limited where a longer dose of the precursor, or of a co-reactant with Al or Zn, was found to raise the deposit steeply, to several layers. All four functionals put every checked deposition from a halide, a carbonyl or RuO4 too far uphill, by about half of its enthalpy's mean size, so a lack of growth, or etching, may be false even where they agree. This model missed our pass mark against published processes (70% of each outcome right, and temperatures within 50 K, better than guessing their median and 75% in order). So did an earlier version, whose cases guided its changes. It ran at its own doses, on flat faces, and is fitted to no case, but wasn't built blind to any. Growth counted, self-limited or not, at any temperature that the paper tried, unless one foreign solid stayed favoured. The figures are rev-vdW-DF2's. Its new cases are too few for a pass. Of 6 processes that grew the metal, it grew it in 3, but all of those are just old cases with one more dose. In 6 that grew an oxide or a nitride, it grew no metal, but nothing else either. For 7 precursors, its temperatures of decomposition were a mean 219 K from the published ones (42% of the absolute temperature; +162 K with its sign), or 120 K (23%; +40 K) if their carbon can become graphite, against 85 K for guessing their median. Many of the published ones are only upper bounds, and one is disputed. On the old cases, which are no test of the changes, it grew the metal in 19 of the 24 that did (RPBE in 4, and rev-vdW-DF2 in 2 if every adsorbate crowds every other), and wrongly in 3 of the 11 that didn't. It was off by 78 K (16%; +58 K) in 18 lowest reported temperatures of growth, against 47 K for guessing, and by 267 K (50%; +255 K) in 8 of decomposition, or 126 K (24%; +37 K) with graphite, against 86 K. Temperatures outside 50 to 650 °C count as those ends, and without graphite 9 of the 15 precursors didn't decompose below 650 °C. Most of the processes that grew the metal burn the ligands of Ru, Rh or Ir, and none confirms the model's growth from a chloride, or of a silicide or an aluminide. The model also missed our pass mark on published processes for Co, Cu, Ni, Pt, W and four nitrides, with no silicide or aluminide among them. They were listed beforehand, but the model was then changed after runs on closely related cycles, and a few weren't calculated. In rev-vdW-DF2 it grew the metal in 13 of 15 that did (7 if every adsorbate crowds every other, and 4 in RPBE), though two of those were only a Cu precursor's own decomposition. The count stayed at 13 until more of nitrogen's steps were added, which made it 14, but that came after these results had been seen, so the gain is no test. It grew the metal in just 2 of 12 more that had been set aside as poorer tests. It grew a conducting nitride in 2 of 10 that did, and only from 450 °C. Of 28 that gave an oxide, another nitride or nothing, it wrongly grew the conductor in 11 (4 with that crowding), and nothing in 14. With O₂ or O₃ as the only co-reactant, all 12 processes of Co, Cu, Ni and W really gave oxides, but it gave the metal in 7. It was off by a mean 122 K (23% of the absolute temperature; +89 K with its sign) in 11 lowest reported temperatures of growth, most of all on the nitrides, against 79 K for guessing their median. In 11 temperatures of decomposition, many only bounds and none on Cu or Ni, it was off by 264 K (51%; +264 K), or 135 K (26%; +84 K) with graphite, against 66 K. Those figures count as 650 °C the 2 that didn't grow below that, and the 7 that didn't decompose (1 with graphite)."], "members": [{"member": "Rh(111)", "note": "None up to 923 K in rev-vdW-DF2, r²SCAN+rVV10 and optB88-vdW. With shared crowding, 398 K. The cycles already deposit from 323 K in rev-vdW-DF2 (solid AlCl3), 373 K in r²SCAN+rVV10 (solid C), 323 K in optB88-vdW (solid AlCl3) and 348 K in RPBE (solid RhAl), and only the favouring of that solid keeps this from counting. How much of it would form wasn't calculated. AlCl or AlCl3 or RhCl3 (which is assumed to be as volatile as RhI3) leaves as fast as its vapour pressure in the model allows at 175 to 250 °C in rev-vdW-DF2; 275 to 375 and 550 to 625 °C in r²SCAN+rVV10; 50 to 100, 150 to 225 and 525 °C in optB88-vdW. That rate is an upper bound, and the pressure can be several powers of ten off, so any etching, onset or end of growth there is unsure. At 175 to 200 °C in rev-vdW-DF2; 300 to 325 °C in r²SCAN+rVV10 the cycles don't settle, but swing, and their mean is given. Such swings need the model's uniform layer, and may not be real. Near or below the simulated amounts of AlCl*, DFT's layers rebuild the face or react, so their saturation is unsure, and a real face may go on reacting.", "RPBE": 423.0}, {"member": "RhAl(110)", "note": "None up to 923 K in rev-vdW-DF2 and optB88-vdW. Perhaps lower in RPBE. The cycles already deposit from 323 K in rev-vdW-DF2 (solid AlF3) and 323 K in optB88-vdW (solid AlF3), and only the favouring of that solid keeps this from counting. How much of it would form wasn't calculated. Any metal from the precursor by itself grows at this compound face's rates, though it would soon cover the face, so such growth may be false. AlCl or AlF3 leaves as fast as its vapour pressure in the model allows at 400 °C in rev-vdW-DF2; 500 to 575 °C in r²SCAN+rVV10; 150 and 425 to 450 °C in optB88-vdW. That rate is an upper bound, and the pressure can be several powers of ten off, so any etching, onset or end of growth there is unsure. At 50 to 75 °C in rev-vdW-DF2; 125 to 175 °C in r²SCAN+rVV10; 50 and 100 to 125 °C in optB88-vdW; 75 °C in RPBE the cycles don't settle, but swing, and their mean is given. Such swings need the model's uniform layer, and may not be real. In rev-vdW-DF2 at 125 to 400 °C a dose converts or removes nearly all of the main solid in the one layer within reach, so with a deeper reach it might go on.", "r²SCAN+rVV10": 398.0, "RPBE": 323.0}]}, {"quantity": "the lowest temperature at which the precursor by itself goes on depositing its metal, or a carbide, nitride, oxide or phosphide of it, in K", "methods_and_checks": ["Our own mean-field simulations of thermal ALD on one face of the film, every 25 °C from 50 to 650 °C, with rate constants from plane-wave DFT: rev-vdW-DF2's structures and vibrations, and each functional's single points. Doses are 10 Pa of the precursor for 2 s and 100 Pa of each co-reactant for 10 s. optB88-vdW is close kin to rev-vdW-DF2, and RPBE has no dispersion, which can give a molecule a false barrier to landing. The model has only the film's own surface and buries free carbon only where a quantity says so, so it can miss the decomposition that ends a real window. It assumes that by-products never return, so that an uphill cycle can run, that a dose of Si or B limits itself, and that just one layer of a compound film can react in a cycle, and mixes freely. It also assumes that H and a co-reactant's own species don't crowd the precursor's, though in DFT's layers they do. Many windows rest on that, so a note gives rev-vdW-DF2's value with shared crowding where it differs. Each cycle has its own list of steps, whose choice can change a carbon-bearing precursor's growth hundreds of times, and decide whether there is any. A full layer can jam, since a step's products need their whole size in it, which can give a false lack of growth. Growth can be very sensitive to those sizes: making one residue 7% smaller cut one cycle's a hundredfold, and giving fragments that differ only in H their own sizes, in place of one, moved some onsets by over 200 K, in several functionals alike. Growth counts as the film's where it's near its composition, the precursor doesn't go on depositing with its residues, and no one foreign solid stays favoured, with over one atom a nm² of its foreign elements on the face, through all the doses (in unlimited growth, the precursor's) of the last cycle, or of most of the last ones where they swing. One usually is after some dose, so a real film may be impure. Growth doesn't count as self-limited where a longer dose of the precursor, or of a co-reactant with Al or Zn, was found to raise the deposit steeply, to several layers. All four functionals put every checked deposition from a halide, a carbonyl or RuO4 too far uphill, by about half of its enthalpy's mean size, so a lack of growth, or etching, may be false even where they agree. This model missed our pass mark against published processes (70% of each outcome right, and temperatures within 50 K, better than guessing their median and 75% in order). So did an earlier version, whose cases guided its changes. It ran at its own doses, on flat faces, and is fitted to no case, but wasn't built blind to any. Growth counted, self-limited or not, at any temperature that the paper tried, unless one foreign solid stayed favoured. The figures are rev-vdW-DF2's. Its new cases are too few for a pass. Of 6 processes that grew the metal, it grew it in 3, but all of those are just old cases with one more dose. In 6 that grew an oxide or a nitride, it grew no metal, but nothing else either. For 7 precursors, its temperatures of decomposition were a mean 219 K from the published ones (42% of the absolute temperature; +162 K with its sign), or 120 K (23%; +40 K) if their carbon can become graphite, against 85 K for guessing their median. Many of the published ones are only upper bounds, and one is disputed. On the old cases, which are no test of the changes, it grew the metal in 19 of the 24 that did (RPBE in 4, and rev-vdW-DF2 in 2 if every adsorbate crowds every other), and wrongly in 3 of the 11 that didn't. It was off by 78 K (16%; +58 K) in 18 lowest reported temperatures of growth, against 47 K for guessing, and by 267 K (50%; +255 K) in 8 of decomposition, or 126 K (24%; +37 K) with graphite, against 86 K. Temperatures outside 50 to 650 °C count as those ends, and without graphite 9 of the 15 precursors didn't decompose below 650 °C. Most of the processes that grew the metal burn the ligands of Ru, Rh or Ir, and none confirms the model's growth from a chloride, or of a silicide or an aluminide. The model also missed our pass mark on published processes for Co, Cu, Ni, Pt, W and four nitrides, with no silicide or aluminide among them. They were listed beforehand, but the model was then changed after runs on closely related cycles, and a few weren't calculated. In rev-vdW-DF2 it grew the metal in 13 of 15 that did (7 if every adsorbate crowds every other, and 4 in RPBE), though two of those were only a Cu precursor's own decomposition. The count stayed at 13 until more of nitrogen's steps were added, which made it 14, but that came after these results had been seen, so the gain is no test. It grew the metal in just 2 of 12 more that had been set aside as poorer tests. It grew a conducting nitride in 2 of 10 that did, and only from 450 °C. Of 28 that gave an oxide, another nitride or nothing, it wrongly grew the conductor in 11 (4 with that crowding), and nothing in 14. With O₂ or O₃ as the only co-reactant, all 12 processes of Co, Cu, Ni and W really gave oxides, but it gave the metal in 7. It was off by a mean 122 K (23% of the absolute temperature; +89 K with its sign) in 11 lowest reported temperatures of growth, most of all on the nitrides, against 79 K for guessing their median. In 11 temperatures of decomposition, many only bounds and none on Cu or Ni, it was off by 264 K (51%; +264 K), or 135 K (26%; +84 K) with graphite, against 66 K. Those figures count as 650 °C the 2 that didn't grow below that, and the 7 that didn't decompose (1 with graphite)."], "members": [{"member": "Rh(111)", "note": "RhCl3 (which is assumed to be as volatile as RhI3) leaves as fast as its vapour pressure in the model allows at 550 to 625 °C in r²SCAN+rVV10; 525 °C in optB88-vdW. That rate is an upper bound, and the pressure can be several powers of ten off, so any etching, onset or end of growth there is unsure.", "rev-vdW-DF2": 648.0, "r²SCAN+rVV10": 698.0, "optB88-vdW": 623.0, "RPBE": 548.0}, {"member": "RhAl(110)", "note": "Any metal from the precursor by itself grows at this compound face's rates, though it would soon cover the face, so such growth may be false.", "rev-vdW-DF2": 673.0, "r²SCAN+rVV10": 748.0, "optB88-vdW": 673.0, "RPBE": 673.0}], "agreement": {"margin": 25.0, "all methods but RPBE": {"on_each_member's_sign": {"agree": 2, "disagree": 0}, "on_each_pair's_order": {"agree": 0, "disagree": 0, "too_close_to_tell": 1}}, "all methods": {"on_each_member's_sign": {"agree": 2, "disagree": 0}, "on_each_pair's_order": {"agree": 0, "disagree": 0, "too_close_to_tell": 1}}, "r²SCAN+rVV10 against rev-vdW-DF2": {"on_each_member's_sign": {"agree": 2, "disagree": 0}, "on_each_pair's_order": {"agree": 0, "disagree": 0, "too_close_to_tell": 1}, "mean_difference": 62.5, "mean_absolute_difference_as_percent_of_the_mean_size": 9.5, "mean_absolute_difference_in_changes_between_members_as_percent_of_their_mean_size": null}, "optB88-vdW against rev-vdW-DF2": {"on_each_member's_sign": {"agree": 2, "disagree": 0}, "on_each_pair's_order": {"agree": 0, "disagree": 0, "too_close_to_tell": 1}, "mean_difference": -12.5, "mean_absolute_difference_as_percent_of_the_mean_size": 1.9, "mean_absolute_difference_in_changes_between_members_as_percent_of_their_mean_size": null}, "RPBE against rev-vdW-DF2": {"on_each_member's_sign": {"agree": 2, "disagree": 0}, "on_each_pair's_order": {"agree": 0, "disagree": 0, "too_close_to_tell": 1}, "mean_difference": -50.0, "mean_absolute_difference_as_percent_of_the_mean_size": 7.6, "mean_absolute_difference_in_changes_between_members_as_percent_of_their_mean_size": null}}}, {"quantity": "the width of the film's window of self-limited growth up to 400 °C, in K (25 for each temperature in it)", "methods_and_checks": ["Our own mean-field simulations of thermal ALD on one face of the film, every 25 °C from 50 to 650 °C, with rate constants from plane-wave DFT: rev-vdW-DF2's structures and vibrations, and each functional's single points. Doses are 10 Pa of the precursor for 2 s and 100 Pa of each co-reactant for 10 s. optB88-vdW is close kin to rev-vdW-DF2, and RPBE has no dispersion, which can give a molecule a false barrier to landing. The model has only the film's own surface and buries free carbon only where a quantity says so, so it can miss the decomposition that ends a real window. It assumes that by-products never return, so that an uphill cycle can run, that a dose of Si or B limits itself, and that just one layer of a compound film can react in a cycle, and mixes freely. It also assumes that H and a co-reactant's own species don't crowd the precursor's, though in DFT's layers they do. Many windows rest on that, so a note gives rev-vdW-DF2's value with shared crowding where it differs. Each cycle has its own list of steps, whose choice can change a carbon-bearing precursor's growth hundreds of times, and decide whether there is any. A full layer can jam, since a step's products need their whole size in it, which can give a false lack of growth. Growth can be very sensitive to those sizes: making one residue 7% smaller cut one cycle's a hundredfold, and giving fragments that differ only in H their own sizes, in place of one, moved some onsets by over 200 K, in several functionals alike. Growth counts as the film's where it's near its composition, the precursor doesn't go on depositing with its residues, and no one foreign solid stays favoured, with over one atom a nm² of its foreign elements on the face, through all the doses (in unlimited growth, the precursor's) of the last cycle, or of most of the last ones where they swing. One usually is after some dose, so a real film may be impure. Growth doesn't count as self-limited where a longer dose of the precursor, or of a co-reactant with Al or Zn, was found to raise the deposit steeply, to several layers. All four functionals put every checked deposition from a halide, a carbonyl or RuO4 too far uphill, by about half of its enthalpy's mean size, so a lack of growth, or etching, may be false even where they agree. This model missed our pass mark against published processes (70% of each outcome right, and temperatures within 50 K, better than guessing their median and 75% in order). So did an earlier version, whose cases guided its changes. It ran at its own doses, on flat faces, and is fitted to no case, but wasn't built blind to any. Growth counted, self-limited or not, at any temperature that the paper tried, unless one foreign solid stayed favoured. The figures are rev-vdW-DF2's. Its new cases are too few for a pass. Of 6 processes that grew the metal, it grew it in 3, but all of those are just old cases with one more dose. In 6 that grew an oxide or a nitride, it grew no metal, but nothing else either. For 7 precursors, its temperatures of decomposition were a mean 219 K from the published ones (42% of the absolute temperature; +162 K with its sign), or 120 K (23%; +40 K) if their carbon can become graphite, against 85 K for guessing their median. Many of the published ones are only upper bounds, and one is disputed. On the old cases, which are no test of the changes, it grew the metal in 19 of the 24 that did (RPBE in 4, and rev-vdW-DF2 in 2 if every adsorbate crowds every other), and wrongly in 3 of the 11 that didn't. It was off by 78 K (16%; +58 K) in 18 lowest reported temperatures of growth, against 47 K for guessing, and by 267 K (50%; +255 K) in 8 of decomposition, or 126 K (24%; +37 K) with graphite, against 86 K. Temperatures outside 50 to 650 °C count as those ends, and without graphite 9 of the 15 precursors didn't decompose below 650 °C. Most of the processes that grew the metal burn the ligands of Ru, Rh or Ir, and none confirms the model's growth from a chloride, or of a silicide or an aluminide. The model also missed our pass mark on published processes for Co, Cu, Ni, Pt, W and four nitrides, with no silicide or aluminide among them. They were listed beforehand, but the model was then changed after runs on closely related cycles, and a few weren't calculated. In rev-vdW-DF2 it grew the metal in 13 of 15 that did (7 if every adsorbate crowds every other, and 4 in RPBE), though two of those were only a Cu precursor's own decomposition. The count stayed at 13 until more of nitrogen's steps were added, which made it 14, but that came after these results had been seen, so the gain is no test. It grew the metal in just 2 of 12 more that had been set aside as poorer tests. It grew a conducting nitride in 2 of 10 that did, and only from 450 °C. Of 28 that gave an oxide, another nitride or nothing, it wrongly grew the conductor in 11 (4 with that crowding), and nothing in 14. With O₂ or O₃ as the only co-reactant, all 12 processes of Co, Cu, Ni and W really gave oxides, but it gave the metal in 7. It was off by a mean 122 K (23% of the absolute temperature; +89 K with its sign) in 11 lowest reported temperatures of growth, most of all on the nitrides, against 79 K for guessing their median. In 11 temperatures of decomposition, many only bounds and none on Cu or Ni, it was off by 264 K (51%; +264 K), or 135 K (26%; +84 K) with graphite, against 66 K. Those figures count as 650 °C the 2 that didn't grow below that, and the 7 that didn't decompose (1 with graphite)."], "members": [{"member": "Rh(111)", "note": "With shared crowding, 25 K. AlCl or AlCl3 or RhCl3 (which is assumed to be as volatile as RhI3) leaves as fast as its vapour pressure in the model allows at 175 to 250 °C in rev-vdW-DF2; 275 to 375 and 550 to 625 °C in r²SCAN+rVV10; 50 to 100, 150 to 225 and 525 °C in optB88-vdW. That rate is an upper bound, and the pressure can be several powers of ten off, so any etching, onset or end of growth there is unsure. At 175 to 200 °C in rev-vdW-DF2; 300 to 325 °C in r²SCAN+rVV10 the cycles don't settle, but swing, and their mean is given. Such swings need the model's uniform layer, and may not be real. Near or below the simulated amounts of AlCl*, DFT's layers rebuild the face or react, so their saturation is unsure, and a real face may go on reacting.", "rev-vdW-DF2": 0.0, "r²SCAN+rVV10": 0.0, "optB88-vdW": 0.0, "RPBE": 0.0}, {"member": "RhAl(110)", "note": "Any metal from the precursor by itself grows at this compound face's rates, though it would soon cover the face, so such growth may be false. AlCl or AlF3 leaves as fast as its vapour pressure in the model allows at 400 °C in rev-vdW-DF2; 500 to 575 °C in r²SCAN+rVV10; 150 and 425 to 450 °C in optB88-vdW. That rate is an upper bound, and the pressure can be several powers of ten off, so any etching, onset or end of growth there is unsure. At 50 to 75 °C in rev-vdW-DF2; 125 to 175 °C in r²SCAN+rVV10; 50 and 100 to 125 °C in optB88-vdW; 75 °C in RPBE the cycles don't settle, but swing, and their mean is given. Such swings need the model's uniform layer, and may not be real. In rev-vdW-DF2 at 125 to 400 °C a dose converts or removes nearly all of the main solid in the one layer within reach, so with a deeper reach it might go on.", "rev-vdW-DF2": 0.0, "r²SCAN+rVV10": 0.0, "optB88-vdW": 0.0, "RPBE": 0.0}], "agreement": {"margin": 25.0, "all methods but RPBE": {"on_each_member's_sign": {"agree": 0, "disagree": 0, "too_close_to_tell": 2}, "on_each_pair's_order": {"agree": 0, "disagree": 0, "too_close_to_tell": 1}}, "all methods": {"on_each_member's_sign": {"agree": 0, "disagree": 0, "too_close_to_tell": 2}, "on_each_pair's_order": {"agree": 0, "disagree": 0, "too_close_to_tell": 1}}, "r²SCAN+rVV10 against rev-vdW-DF2": {"on_each_member's_sign": {"agree": 0, "disagree": 0, "too_close_to_tell": 2}, "on_each_pair's_order": {"agree": 0, "disagree": 0, "too_close_to_tell": 1}, "mean_difference": 0.0, "mean_absolute_difference_as_percent_of_the_mean_size": null, "mean_absolute_difference_in_changes_between_members_as_percent_of_their_mean_size": null}, "optB88-vdW against rev-vdW-DF2": {"on_each_member's_sign": {"agree": 0, "disagree": 0, "too_close_to_tell": 2}, "on_each_pair's_order": {"agree": 0, "disagree": 0, "too_close_to_tell": 1}, "mean_difference": 0.0, "mean_absolute_difference_as_percent_of_the_mean_size": null, "mean_absolute_difference_in_changes_between_members_as_percent_of_their_mean_size": null}, "RPBE against rev-vdW-DF2": {"on_each_member's_sign": {"agree": 0, "disagree": 0, "too_close_to_tell": 2}, "on_each_pair's_order": {"agree": 0, "disagree": 0, "too_close_to_tell": 1}, "mean_difference": 0.0, "mean_absolute_difference_as_percent_of_the_mean_size": null, "mean_absolute_difference_in_changes_between_members_as_percent_of_their_mean_size": null}}}]}